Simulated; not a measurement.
{"formula": "LaAgIn6", "space_group": "P4/mmm", "property": "plasma frequency and Fermi velocity", "method": {"name": "r²SCAN", "program": "The DFT code and BoltzTraP2 26.3.1", "known_error": "In our tests on 28 metals, its plasma frequencies missed the measured ones by 13% in the median and were mostly too high, most of all in the magnets Fe and FeSn, at 1.7 and 2.6 times the measured."}, "notes": ["BoltzTraP2 interpolated the bands from 4180 irreducible k-points. The sums over the Fermi surface are at 300 K, without spin–orbit coupling. The plasma frequency is Drude's, unscreened. All electrons are taken to have one mean free path λ, which isn't calculated. Correlations that make electrons heavier are left out."], "structure": {"cell": {"a": 4.947, "c": 8.615}, "sites": [["La", "1a", 0, 0, 0], ["Ag", "1b", 0, 0, 0.5], ["In", "2h", 0.5, 0.5, 0.1558], ["In", "4i", 0, 0.5, 0.3279]], "relaxed_in": "r²SCAN", "starting_structure": "a guess, made by putting other elements into a known structure and scaling its cell"}, "values": {"plasma_frequency_eV": 4.04, "rms_fermi_velocity_1e5_m_per_s": 7.67, "resistivity_times_mean_free_path_1e-16_ohm_m2": 24.8, "lowest_plasma_frequency_eV": 3.15, "highest_plasma_frequency_eV": 4.42, "resistivity_times_mean_free_path_along_best_axis_1e-16_ohm_m2": 21.4, "resistivity_times_mean_free_path_along_worst_axis_1e-16_ohm_m2": 36.6}, "ground_state": {"method": "r²SCAN", "program": "dft", "energy_above_hull_meV_per_atom": 43, "magnetic_order": "none"}, "notes_on_the_results": {"notes": ["The plasma frequency is 4.42 eV in the ab plane and 3.15 along c, with a root mean square of 4.04. On their own k-mesh, these sums have 0.28 states per eV and atom at the Fermi level.", "The resistivity times λ is 21.4 × 10⁻¹⁶ Ω m² in the ab plane and 36.6 along c, with a harmonic mean of 24.8."]}, "run_times": {"this_property": ["r²SCAN single point with band energies, 2 runs (8 atoms, 192 k-points): 14 s (bands at 50 k-points) and 20 s (bands at 105 k-points) on 4 vCPUs (AMD EPYC).", "r²SCAN single point with band energies, 10 runs (8 atoms, 192 k-points): from 11 s (bands at 252 k-points) to 40 s (bands at 2,090 k-points) on 16 vCPUs (AMD EPYC), summing to 3.5 min.", "BoltzTraP2, band interpolation and Boltzmann transport, 5 runs (8 atoms, 5 bands): from 5 s (50 irreducible k-points) to 30 s (1,568 irreducible k-points) on 4 vCPUs (AMD EPYC), summing to 62 s.", "BoltzTraP2, band interpolation and Boltzmann transport (8 atoms, 5 bands, 4,180 irreducible k-points): 1.9 min on 32 vCPUs (AMD EPYC).", "Together these used 2.1 vCPU-hours."]}}